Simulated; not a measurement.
{"material": "P6₃/mmc Pt₂B(10-10) on Pm-3m PbTiO₃(100)", "family": "metals on semiconductors and insulators", "design": {"substrate": "PbTiO3 Pm-3m", "film": "Pt2B", "fit": 1}, "method": "One abrupt interface between two stoichiometric slabs in vacuum, at 0 K, with the film strained to the substrate. Each crystal was relaxed beforehand in r²SCAN+rVV10 in VASP. The learned potential PET-MAD ranked its faces and endings, and with D3 chose the arrangement, and but for a ferromagnet set the film's thinning and inner displacements and each slab's far face, which DFT holds as they are. r²SCAN+rVV10 in our DFT code (PAW, 480 eV, dipole correction) relaxed up to 6 Å on each side of the interface, and the same atoms of each slab alone, for up to three pairs of endings. The values are those of the pair with the highest work of separation less what its two cuts cost in the potential. Band edges are those of the unstrained bulk crystals in HSE06, plus any spin–orbit shift from r²SCAN in VASP, lined up by the atoms' potentials in each slab's middle, and followed to the interface along any field there.", "check_against_measurements": {"summary": "The barriers were compared with published measurements on 249 pairs, whatever face was measured and with a pair's two barriers related by its measured gap, and were 0.45 eV off for electrons and 0.53 for holes (root mean square), with the largest misses on wide gaps. Their differences between two substrates under one metal beat predicting none, though for electrons only narrowly without the gaps of over 5 eV, but those between two metals on one substrate didn't: they were 0.44 eV off against 0.38, though 70% of those measured at 0.2 eV or more had the right sign. The works were compared with those of 62 pairs, mostly from liquid drops on ceramics or glass and then raised by 28% (the median by which the solid metals' calculated surface energies exceed their liquids' measured surface tensions), and were 0.76 J/m² too high on average, most of all on nitrides, SiC and diamond, and their differences were worse than predicting none (1.04 against 0.54 J/m²). The dipole is unchecked. Where two metals' barriers were calculated to differ by 0.65 eV or more, the measured difference was typically a third of that, so a ranking of metals is the calculation's, and may not hold in real contacts. The 25 electron barriers that were calculated at 0.6 eV or less, with 1.5 eV or more for holes, were 0.5 eV too low on average. About a fifth of the library was added after this comparison: most of its magnets, ordered alloys and semimetals, every crystal of over 24 atoms, and those with Pr, Nd or a noble gas. Eleven electron barriers with those metals, seven of them Cr's, were then 0.77 eV off, or 0.43 without Cr on BN, which was 2.2 eV too low. Three more were stopped unfinished.", "properties": {"electron barrier": {"bar": "missed, with an error in a change of substrate of 0.63 eV, against a bar of 0.40 and 1.31 for predicting no change", "least_change_taken_as_resolved": "0.65 eV"}, "hole barrier": {"bar": "missed, with an error in a change of substrate of 0.80 eV, against a bar of 0.40 and 1.71 for predicting no change", "least_change_taken_as_resolved": "0.8 eV"}}, "failed": {"a barrier's change between two metals on one substrate": "an error of 0.44 eV, against a bar of 0.40 and 0.38 for predicting no change", "work of separation": "an error in a change of 1.04 J/m², against a bar of 0.45 and 0.54 for predicting no change"}}, "known_limit": "Against measurements of liquid metals on crystals with a gap, this method's works of separation did worse than predicting no change. They are those of ideal, clean faces, and can be many times the measured ones, above all on diamond, SiC and nitrides. Where a line on other endings gives only their values, their warnings weren't printed. Such an ending may have a field, charge in its bands, next to no gap or rearranged atoms, as about half of those in a test of junctions did.", "warnings": ["Nothing tests whether the two crystals would react, or whether this interface could be grown. Other faces, endings or oxygen contents can give very different values."], "caution": "Some of these results are doubtful; see the notes after them.", "substrate": {"formula": "PbTiO3", "space_group": "Pm-3m", "lattice_lengths_A": [3.93, 3.93, 3.93], "face": "(100)", "cells_in_the_ending": 1, "outer_planes_before_relaxing": "PbO, TiO₂ at 2.0 Å", "hse06_gap_eV": 2.71, "spin_orbit_coupling_included": true, "bare_ionisation_energy_eV": 5.22, "bare_electron_affinity_eV": 2.52}, "film": {"formula": "Pt2B", "space_group": "P6_3/mmc", "lattice_lengths_A": [2.923, 2.923, 10.326], "face": "(10-10)", "cells_in_the_ending": 1, "outer_planes_before_relaxing": "Pt₂B, Pt₂B at 0.8 Å, Pt₂B at 2.5 Å", "bare_work_function_eV": 5.5}, "fit": "3 cells of Pt₂B(10-10) on 6 of PbTiO₃(100), with [1-210] along [012], in 92.6 Å² and 240 atoms; the film is strained by +4.2% and −1.8% in the plane and −1.5% along its normal", "values": {"electron_barrier_eV": 1.09, "hole_barrier_eV": 1.62, "work_of_separation_J_per_m2": 1.6, "shortest_distance_across_A": 1.31, "interface_dipole_eV": 1.89}, "standard_errors": {}, "definitions": {"electron_barrier_eV": "The substrate's conduction edge less the Fermi level.", "hole_barrier_eV": "The Fermi level less the substrate's valence edge.", "work_of_separation_J_per_m2": "The energy to part the interface into two relaxed slabs, with the film still strained.", "shortest_distance_across_A": "The shortest distance between an atom of the substrate and one of the film.", "interface_dipole_eV": "How far joining raises the film's levels against the substrate's, from where a common vacuum level puts them."}, "search": ["the learned potential PET-MAD, with D3's dispersion, relaxed 32 placings of 2 pairs of endings, and has a work of separation of 1.51 J/m² for this one", "PbTiO₃ ends, before relaxing and in one cell of its face, in PbO, TiO₂ at 2.0 Å", "Pt₂B ends, before relaxing and in one cell of its face, in Pt₂B, Pt₂B at 0.8 Å, Pt₂B at 2.5 Å"], "other_endings": ["in the same DFT with PbTiO₃ ending in TiO₂, PbO at 2.0 Å, which ranks 0.13 J/m² behind: electron barrier 0.49 eV, hole barrier 2.22 eV, dipole +1.24 eV and work of separation 1.48 J/m²"], "bonding": "shortest distance across 1.31 Å (B–O, the film's atom first); contacts within 1.17 times their covalent radii and 0.7 Å of both atoms' shortest: B–O 2.2 per nm² at 1.31–1.34 Å, Pt–Pb 7.6 per nm² at 2.93–3.13 Å", "structure": {"cell_A": [[3.93, 7.859, 0.0], [-7.859, 7.859, 0.0], [0.0, 0.0, 44.8]], "symbols": "Ti O O Pb O Ti O O Pb O Ti O O Pb O Ti O O Pb O Ti O O Pb O Ti O O Pb O Ti O O Pb O Ti O O Pb O Ti O O Pb O Ti O O Pb O Ti O O Pb O Ti O O Pb O Ti O O Pb O Ti O O Pb O Ti O O Pb O Ti O O Pb O Ti O O Pb O Ti O O Pb O Ti O O Pb O Ti O O Pb O Ti O O Pb O Ti O O Pb O Ti O O Pb O Ti O O Pb O Ti O O Pb O Ti O O Pb O Ti O O Pb O Ti O O Pb O Ti O O Pb O Ti O O Pb O Pt Pt B Pt Pt B Pt Pt B Pt Pt B Pt Pt B Pt Pt B Pt Pt B Pt Pt B Pt Pt B Pt Pt B Pt Pt B Pt Pt B Pt Pt B Pt Pt B Pt Pt B Pt Pt B Pt Pt B Pt Pt B Pt Pt B Pt Pt B Pt Pt B Pt Pt B Pt Pt B Pt Pt B Pt Pt B Pt Pt B Pt Pt B Pt Pt B Pt Pt B Pt Pt B", "substrate_atoms": 150, "positions_from_the_learned_potential_A": [[-2.04, 5.82, 6.99], [-3.87, 5.95, 6.84], [-1.9, 3.98, 6.85], [-0.12, 11.69, 8.68], [-1.91, 5.94, 8.81], [-2.04, 5.83, 10.83], [-3.89, 5.94, 10.81], [-1.91, 3.96, 10.81], [-0.0, 11.79, 12.75], [-1.96, 5.89, 12.75], [-1.96, 5.89, 14.72], [-3.93, 5.89, 14.72], [-1.96, 3.93, 14.72], [-0.0, 11.79, 16.68], [-1.96, 5.89, 16.68], [-1.96, 5.89, 18.65], [-3.93, 5.89, 18.65], [-1.96, 3.93, 18.65], [-0.18, 11.72, 20.62], [-1.88, 5.89, 20.63], [-1.97, 5.89, 22.45], [-3.91, 5.85, 22.61], [-1.92, 3.95, 22.79], [0.21, 11.57, 24.53], [-2.01, 5.97, 24.82], [-2.04, 9.75, 6.99], [-3.87, 9.88, 6.84], [-1.9, 7.91, 6.85], [-4.05, 7.76, 8.68], [-1.91, 9.87, 8.81], [-2.04, 9.76, 10.83], [-3.89, 9.87, 10.81], [-1.91, 7.89, 10.81], [-3.93, 7.86, 12.75], [-1.96, 9.82, 12.75], [-1.96, 9.82, 14.72], [-3.93, 9.82, 14.72], [-1.96, 7.86, 14.72], [-3.93, 7.86, 16.68], [-1.96, 9.82, 16.68], [-1.96, 9.82, 18.65], [-3.93, 9.82, 18.65], [-1.96, 7.86, 18.65], [-3.95, 7.82, 20.69], [-1.85, 9.92, 20.57], [-1.97, 9.72, 22.73], [-3.92, 9.84, 22.33], [-1.92, 7.85, 22.53], [-4.1, 7.93, 25.11], [-2.28, 9.76, 24.51], [-2.04, 13.68, 6.99], [-3.87, 13.81, 6.84], [-1.9, 11.84, 6.85], [-4.05, 11.69, 8.68], [-5.84, 5.94, 8.81], [-2.04, 13.69, 10.83], [-3.89, 13.8, 10.81], [-1.91, 11.82, 10.81], [-3.93, 11.79, 12.75], [-1.96, 13.75, 12.75], [-1.96, 13.75, 14.72], [-3.93, 13.75, 14.72], [-1.96, 11.79, 14.72], [-3.93, 11.79, 16.68], [-1.96, 13.75, 16.68], [-1.96, 13.75, 18.65], [-3.93, 13.75, 18.65], [-1.96, 11.79, 18.65], [-3.78, 11.67, 20.7], [-1.97, 13.73, 20.57], [-5.83, 5.84, 22.78], [-3.96, 13.86, 22.55], [-1.99, 11.81, 22.58], [-3.83, 11.58, 24.82], [-6.01, 6.07, 24.53], [-5.97, 9.75, 6.99], [0.06, 2.02, 6.84], [-5.83, 7.91, 6.85], [3.81, 7.76, 8.68], [-5.84, 9.87, 8.81], [-5.96, 9.76, 10.83], [0.04, 2.01, 10.81], [-5.84, 7.89, 10.81], [0.0, 0.0, 12.75], [-5.89, 9.82, 12.75], [-5.89, 9.82, 14.72], [0.0, 1.96, 14.72], [-5.89, 7.86, 14.72], [0.0, 0.0, 16.68], [-5.89, 9.82, 16.68], [-5.89, 9.82, 18.65], [0.0, 1.96, 18.65], [-5.89, 7.86, 18.65], [-7.69, 7.74, 20.67], [-5.99, 9.9, 20.56], [-5.78, 9.72, 22.61], [-0.01, 2.02, 22.65], [-5.89, 7.86, 22.42], [-3.87, 15.53, 24.71], [-5.65, 9.76, 24.43], [1.89, 5.82, 6.99], [0.06, 5.95, 6.84], [-5.83, 11.84, 6.85], [-0.12, 3.83, 8.68], [2.02, 5.94, 8.81], [1.89, 5.83, 10.83], [0.04, 5.94, 10.81], [-5.84, 11.82, 10.81], [0.0, 3.93, 12.75], [1.96, 5.89, 12.75], [1.96, 5.89, 14.72], [-0.0, 5.89, 14.72], [-5.89, 11.79, 14.72], [0.0, 3.93, 16.68], [1.96, 5.89, 16.68], [1.96, 5.89, 18.65], [-0.0, 5.89, 18.65], [-5.89, 11.79, 18.65], [0.21, 3.86, 20.56], [1.84, 5.95, 20.68], [2.05, 5.84, 22.65], [-0.06, 5.95, 22.8], [1.91, 3.98, 22.63], [0.03, 3.7, 24.38], [1.94, 6.01, 24.69], [1.89, 9.75, 6.99], [0.06, 9.88, 6.84], [2.03, 7.91, 6.85], [-0.12, 7.76, 8.68], [-1.91, 2.01, 8.81], [1.89, 9.76, 10.83], [0.04, 9.87, 10.81], [2.02, 7.89, 10.81], [0.0, 7.86, 12.75], [1.96, 9.82, 12.75], [1.96, 9.82, 14.72], [0.0, 9.82, 14.72], [1.96, 7.86, 14.72], [0.0, 7.86, 16.68], [1.96, 9.82, 16.68], [1.96, 9.82, 18.65], [0.0, 9.82, 18.65], [1.96, 7.86, 18.65], [0.09, 7.79, 20.59], [1.89, 9.88, 20.66], [-1.9, 1.94, 22.49], [-0.03, 9.9, 22.81], [1.85, 7.94, 22.67], [0.15, 7.82, 24.45], [-1.95, 2.2, 24.86], [-2.68, 5.04, 37.65], [-5.22, 6.25, 37.64], [0.63, 3.0, 37.56], [-1.29, 2.31, 37.15], [-6.63, 8.94, 37.16], [-0.68, 12.19, 37.96], [-3.29, 3.68, 35.24], [-1.94, 12.82, 35.23], [-0.0, 1.69, 35.39], [2.04, 8.84, 34.51], [-7.29, 7.63, 34.52], [-1.3, 10.87, 34.58], [-2.68, 4.95, 32.83], [-5.17, 6.3, 32.83], [0.66, 3.01, 32.81], [-1.24, 2.36, 31.99], [-6.61, 8.88, 32.0], [-0.65, 12.18, 32.01], [-3.32, 3.66, 30.34], [-1.86, 12.77, 30.33], [0.01, 1.7, 30.32], [2.02, 8.87, 29.52], [-7.26, 7.61, 29.57], [-1.29, 10.85, 29.48], [-2.67, 4.97, 27.85], [-5.24, 6.33, 27.81], [0.46, 3.01, 27.61], [-1.44, 2.21, 26.98], [-6.67, 8.95, 27.16], [-0.7, 12.31, 27.38], [-1.37, 7.66, 37.65], [-3.91, 8.87, 37.64], [1.94, 5.62, 37.56], [0.02, 4.93, 37.15], [-5.32, 11.56, 37.16], [-3.3, 6.95, 37.96], [-1.98, 6.3, 35.24], [-4.56, 7.58, 35.23], [1.31, 4.31, 35.39], [-0.58, 3.6, 34.51], [-5.98, 10.25, 34.52], [-3.92, 5.63, 34.58], [-1.37, 7.57, 32.83], [-3.86, 8.92, 32.83], [1.97, 5.63, 32.81], [0.07, 4.98, 31.99], [-5.3, 11.5, 32.0], [-3.27, 6.94, 32.01], [-2.06, 6.33, 30.32], [-4.53, 7.58, 30.35], [1.31, 4.33, 30.26], [-0.58, 3.58, 29.43], [-5.92, 10.22, 29.57], [-3.98, 5.68, 29.44], [-1.37, 7.56, 27.64], [-3.94, 8.87, 27.84], [1.92, 5.64, 25.91], [-0.02, 5.03, 27.05], [-5.38, 11.57, 27.22], [-1.75, 5.92, 26.09], [-0.06, 10.28, 37.65], [-2.6, 11.49, 37.64], [3.25, 8.24, 37.56], [1.33, 7.55, 37.15], [-4.01, 14.18, 37.16], [-1.99, 9.57, 37.96], [-0.67, 8.92, 35.24], [-3.25, 10.2, 35.23], [2.62, 6.93, 35.39], [0.73, 6.22, 34.51], [-4.67, 12.87, 34.52], [-2.61, 8.25, 34.58], [-0.06, 10.19, 32.83], [-2.55, 11.54, 32.83], [3.28, 8.25, 32.81], [1.38, 7.6, 31.99], [-3.99, 14.12, 32.0], [-1.96, 9.56, 32.01], [-0.73, 8.91, 30.3], [-3.18, 10.17, 30.33], [2.6, 6.87, 30.27], [0.69, 6.24, 29.56], [-4.6, 12.8, 29.63], [-2.6, 8.22, 29.41], [-0.18, 10.31, 27.69], [-2.62, 11.49, 27.65], [3.22, 8.23, 27.75], [1.31, 7.51, 27.15], [-4.01, 14.11, 27.24], [-2.06, 9.47, 27.3]], "relaxed_positions_A": [[-2.04, 5.82, 6.99], [-3.87, 5.95, 6.84], [-1.9, 3.98, 6.85], [-0.12, 11.69, 8.68], [-1.91, 5.94, 8.81], [-2.04, 5.83, 10.83], [-3.89, 5.94, 10.81], [-1.91, 3.96, 10.81], [0.0, 11.79, 12.75], [-1.96, 5.89, 12.75], [-1.96, 5.89, 14.72], [-3.93, 5.89, 14.72], [-1.96, 3.93, 14.72], [0.0, 11.79, 16.68], [-1.96, 5.89, 16.68], [-1.96, 5.89, 18.65], [-3.93, 5.89, 18.65], [-1.96, 3.93, 18.65], [-0.02, 11.63, 20.63], [-1.9, 5.88, 20.66], [-1.93, 5.91, 22.49], [-3.92, 5.9, 22.59], [-2.0, 3.99, 22.78], [0.16, 11.6, 24.43], [-2.12, 6.02, 24.83], [-2.04, 9.75, 6.99], [-3.87, 9.88, 6.84], [-1.9, 7.91, 6.85], [-4.05, 7.76, 8.68], [-1.91, 9.87, 8.81], [-2.04, 9.76, 10.83], [-3.89, 9.87, 10.81], [-1.91, 7.89, 10.81], [-3.93, 7.86, 12.75], [-1.96, 9.82, 12.75], [-1.96, 9.82, 14.72], [-3.93, 9.82, 14.72], [-1.96, 7.86, 14.72], [-3.93, 7.86, 16.68], [-1.96, 9.82, 16.68], [-1.96, 9.82, 18.65], [-3.93, 9.82, 18.65], [-1.96, 7.86, 18.65], [-3.95, 7.81, 20.64], [-1.9, 9.89, 20.57], [-2.0, 9.73, 22.68], [-3.93, 9.84, 22.33], [-1.93, 7.85, 22.53], [-4.18, 7.81, 25.05], [-2.19, 9.78, 24.49], [-2.04, 13.68, 6.99], [-3.87, 13.81, 6.84], [-1.9, 11.84, 6.85], [-4.05, 11.69, 8.68], [-5.84, 5.94, 8.81], [-2.04, 13.69, 10.83], [-3.89, 13.8, 10.81], [-1.91, 11.82, 10.81], [-3.93, 11.79, 12.75], [-1.96, 13.75, 12.75], [-1.96, 13.75, 14.72], [-3.93, 13.75, 14.72], [-1.96, 11.79, 14.72], [-3.93, 11.79, 16.68], [-1.96, 13.75, 16.68], [-1.96, 13.75, 18.65], [-3.93, 13.75, 18.65], [-1.96, 11.79, 18.65], [-3.78, 11.7, 20.63], [-2.02, 13.77, 20.59], [-5.8, 5.84, 22.66], [-4.01, 13.86, 22.6], [-2.04, 11.83, 22.62], [-3.79, 11.51, 24.79], [-5.94, 6.19, 24.47], [-5.97, 9.75, 6.99], [0.06, 2.02, 6.84], [-5.83, 7.91, 6.85], [3.81, 7.76, 8.68], [-5.84, 9.87, 8.81], [-5.96, 9.76, 10.83], [0.04, 2.01, 10.81], [-5.84, 7.89, 10.81], [0.0, 0.0, 12.75], [-5.89, 9.82, 12.75], [-5.89, 9.82, 14.72], [0.0, 1.96, 14.72], [-5.89, 7.86, 14.72], [0.0, 0.0, 16.68], [-5.89, 9.82, 16.68], [-5.89, 9.82, 18.65], [0.0, 1.96, 18.65], [-5.89, 7.86, 18.65], [-7.68, 7.76, 20.63], [-5.99, 9.89, 20.56], [-5.78, 9.75, 22.62], [-0.03, 1.98, 22.64], [-5.92, 7.89, 22.38], [-3.76, 15.57, 24.59], [-5.64, 9.7, 24.46], [1.89, 5.82, 6.99], [0.06, 5.95, 6.84], [-5.83, 11.84, 6.85], [-0.12, 3.83, 8.68], [2.02, 5.94, 8.81], [1.89, 5.83, 10.83], [0.04, 5.94, 10.81], [-5.84, 11.82, 10.81], [0.0, 3.93, 12.75], [1.96, 5.89, 12.75], [1.96, 5.89, 14.72], [0.0, 5.89, 14.72], [-5.89, 11.79, 14.72], [0.0, 3.93, 16.68], [1.96, 5.89, 16.68], [1.96, 5.89, 18.65], [0.0, 5.89, 18.65], [-5.89, 11.79, 18.65], [0.1, 3.78, 20.54], [1.86, 5.91, 20.66], [2.02, 5.83, 22.52], [-0.05, 5.87, 22.85], [1.9, 3.94, 22.64], [0.03, 3.83, 24.31], [1.98, 5.86, 24.71], [1.89, 9.75, 6.99], [0.06, 9.88, 6.84], [2.03, 7.91, 6.85], [-0.12, 7.76, 8.68], [-1.91, 2.01, 8.81], [1.89, 9.76, 10.83], [0.04, 9.87, 10.81], [2.02, 7.89, 10.81], [0.0, 7.86, 12.75], [1.96, 9.82, 12.75], [1.96, 9.82, 14.72], [0.0, 9.82, 14.72], [1.96, 7.86, 14.72], [0.0, 7.86, 16.68], [1.96, 9.82, 16.68], [1.96, 9.82, 18.65], [0.0, 9.82, 18.65], [1.96, 7.86, 18.65], [0.04, 7.89, 20.56], [1.89, 9.88, 20.65], [-1.9, 1.87, 22.63], [-0.06, 9.94, 22.64], [1.81, 7.87, 22.67], [0.12, 7.99, 24.52], [-2.13, 2.02, 24.57], [-2.77, 5.0, 37.65], [-5.3, 6.22, 37.64], [0.54, 2.97, 37.56], [-1.37, 2.28, 37.14], [-6.71, 8.91, 37.16], [-0.76, 12.16, 37.95], [-3.37, 3.65, 35.23], [-2.03, 12.79, 35.22], [-0.08, 1.65, 35.39], [1.96, 8.81, 34.51], [-7.37, 7.59, 34.51], [-1.39, 10.84, 34.58], [-2.76, 4.91, 32.83], [-5.25, 6.26, 32.82], [0.58, 2.98, 32.81], [-1.32, 2.33, 31.99], [-6.69, 8.85, 31.99], [-0.73, 12.15, 32.01], [-3.42, 3.68, 30.32], [-1.97, 12.7, 30.32], [-0.06, 1.7, 30.32], [1.89, 8.82, 29.57], [-7.33, 7.64, 29.61], [-1.4, 10.81, 29.47], [-2.84, 4.99, 27.76], [-5.37, 6.32, 27.85], [0.42, 3.1, 27.52], [-1.54, 2.28, 27.15], [-6.77, 9.01, 27.29], [-0.88, 12.29, 27.33], [-1.46, 7.62, 37.65], [-3.99, 8.84, 37.64], [1.85, 5.59, 37.56], [-0.06, 4.9, 37.14], [-5.4, 11.53, 37.16], [-3.38, 6.92, 37.95], [-2.06, 6.27, 35.23], [-4.65, 7.55, 35.22], [1.23, 4.27, 35.39], [-0.66, 3.57, 34.51], [-6.06, 10.21, 34.51], [-4.0, 5.6, 34.58], [-1.45, 7.53, 32.83], [-3.94, 8.88, 32.82], [1.89, 5.59, 32.81], [-0.01, 4.95, 31.99], [-5.38, 11.47, 31.99], [-3.35, 6.91, 32.01], [-2.14, 6.29, 30.32], [-4.64, 7.52, 30.39], [1.24, 4.31, 30.28], [-0.7, 3.56, 29.48], [-5.96, 10.28, 29.57], [-4.06, 5.63, 29.46], [-1.55, 7.52, 27.63], [-4.07, 8.79, 27.86], [1.94, 5.77, 26.04], [-0.16, 5.08, 27.11], [-5.51, 11.82, 27.21], [-1.84, 5.95, 26.11], [-0.15, 10.24, 37.65], [-2.68, 11.46, 37.64], [3.16, 8.21, 37.56], [1.25, 7.52, 37.14], [-4.09, 14.15, 37.16], [-2.07, 9.54, 37.95], [-0.75, 8.89, 35.23], [-3.34, 10.17, 35.22], [2.54, 6.89, 35.39], [0.65, 6.19, 34.51], [-4.75, 12.83, 34.51], [-2.7, 8.22, 34.58], [-0.14, 10.15, 32.83], [-2.63, 11.5, 32.82], [3.2, 8.21, 32.81], [1.3, 7.57, 31.99], [-4.07, 14.09, 31.99], [-2.04, 9.53, 32.01], [-0.83, 8.89, 30.28], [-3.28, 10.09, 30.32], [2.52, 6.88, 30.28], [0.57, 6.2, 29.62], [-4.65, 12.84, 29.61], [-2.72, 8.16, 29.42], [-0.32, 10.31, 27.65], [-2.79, 11.43, 27.63], [3.05, 8.25, 27.7], [1.16, 7.46, 27.21], [-4.11, 14.21, 27.24], [-2.19, 9.45, 27.23]], "largest_force_eV_per_A": 0.062}, "notes_on_the_results": {"warnings": ["The interface has rearranged, moving an atom of B in Pt₂B by 2.0 Å. The work includes that, and another search could end elsewhere."]}, "run_times": ["structure search with the learned potential PET-MAD and D3 (240 atoms): 1,174 s on 16 vCPUs (AMD EPYC).", "r²SCAN+rVV10 potentials and edges of a bulk crystal in our DFT code (5 atoms): 7 s on 16 vCPUs (AMD EPYC).", "HSE06 band edges of a bulk crystal in our DFT code (5 atoms): 5 s on 16 vCPUs (AMD EPYC).", "r²SCAN+rVV10 relaxation of a slab in our DFT code, 5 runs (90 to 240 atoms): 114 to 2,635 s each on 16 vCPUs (AMD EPYC, Intel Xeon).", "r²SCAN+rVV10 single point of a slab in our DFT code, 2 runs (240 atoms): 380 to 462 s each on 60 vCPUs (AMD EPYC).", "r²SCAN+rVV10 single point of a slab in our DFT code, 3 runs (90 to 150 atoms): 96 to 221 s each on 16 vCPUs (AMD EPYC, Intel Xeon)."]}